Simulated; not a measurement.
{"formula": "BaVF7", "space_group": "P2_1/m", "property": "phonon spectrum", "method": {"name": "harmonic phonons by finite displacements in r²SCAN", "program": "The DFT code for the forces and phonopy 4.13 for the interpolation, with our own scripts for the force constants and sums", "known_error": "In our tests of r²SCAN on insulators without moments, the highest optical frequency at Γ, without any longitudinal shift, was typically 1.3% from the measured one (91 crystals) and the entropy at 298 K 1.2% (62), with nine in ten within about 6 and 4%, but one soft polar mode was 30% too low."}, "notes": ["The force constants are from frozen waves at 8 distinct wavevectors, on a superlattice that is at least 9 Å across.", "The LO–TO splitting is from Born charges and ε∞ found by perturbation theory with r²SCAN.", "The optical frequencies at Γ are without the shift of the longitudinal modes.", "On a superlattice under 10 Å across the displacements may be off by 5% or more, since it has few of the long waves on which they rest.", "The sums over the modes are given whether or not the crystal survives to each temperature, and leave out anharmonicity and thermal expansion.", "An instability between the calculated wavevectors could be missed, as could a weak one to a uniform strain.", "The Debye temperature is that of a Debye spectrum with the same mean frequency, and can lie far from the usual one, which rests on the sound waves.", "The dispersion's lines are in the reciprocal axes of the conventional cell, and run from Γ up to the wave that doubles the primitive cell. A point with * is interpolated, which is least sure for the lowest branches, and can make a real mode imaginary. At ζ = 0 the longitudinal modes have their shift for that direction. On a superlattice under 10 Å across, a low mode with * can be off by half or more, as one was in our test of HfVGe.", "Wavevectors q are in the reciprocal axes of the conventional cell.", "The remaining notes are on the crystal's structure and ground state.", "The gap of a halide in r²SCAN is typically 25 to 35% too narrow, by our tests."], "values": {"has_imaginary_modes": false, "highest_frequency_cm-1": 716, "optical_frequencies_at_gamma_cm-1": [32, 53, 60, 65, 67, 71, 75, 79, 88, 92, 101, 107, 111, 114, 136, 136, 147, 156, 157, 280, 294, 297, 312, 312, 313, 315, 350, 356, 372, 375, 376, 378, 379, 393, 398, 405, 408, 417, 424, 430, 435, 459, 460, 508, 536, 607, 615, 631, 631, 638, 659], "highest_longitudinal_frequency_at_gamma_cm-1": 716, "frequencies_at_zone_boundary_cm-1": {"q = (0, 0, 1/2)": [35, 53, 54, 55, 55, 60, 62, 71, 79, 87, 88, 91, 104, 108, 112, 121, 126, 138, 142, 143, 143, 153, 282, 292, 296, 308, 313, 317, 325, 329, 361, 369, 372, 372, 377, 378, 382, 395, 408, 408, 420, 424, 432, 434, 460, 465, 559, 561, 615, 634, 636, 643, 647, 664], "q = (0, 1/2, 0)": [38, 38, 48, 48, 56, 56, 71, 71, 75, 75, 92, 92, 101, 101, 110, 110, 126, 126, 143, 143, 156, 156, 283, 283, 308, 308, 312, 312, 340, 340, 366, 366, 376, 376, 380, 380, 390, 390, 408, 408, 422, 422, 434, 434, 460, 460, 521, 521, 611, 611, 631, 631, 696, 696], "q = (1/2, 0, 0)": [42, 62, 62, 67, 72, 74, 76, 76, 76, 96, 101, 103, 116, 117, 126, 127, 137, 140, 145, 145, 146, 149, 267, 280, 295, 314, 317, 322, 333, 342, 356, 365, 368, 373, 381, 381, 383, 385, 407, 413, 420, 432, 434, 438, 459, 466, 522, 526, 621, 623, 623, 638, 640, 702], "q = (1/2, 1/2, 1/2)": [49, 49, 67, 67, 69, 69, 74, 74, 87, 87, 94, 94, 107, 107, 126, 126, 131, 131, 139, 139, 150, 150, 273, 273, 306, 306, 321, 321, 344, 344, 357, 357, 375, 375, 383, 383, 398, 398, 412, 412, 420, 420, 442, 442, 459, 459, 520, 520, 619, 619, 637, 637, 657, 657], "q = (0, 1/2, 1/2)": [49, 49, 62, 62, 66, 66, 70, 70, 80, 80, 91, 91, 97, 97, 125, 125, 130, 130, 146, 146, 149, 149, 284, 284, 305, 305, 318, 318, 324, 324, 363, 363, 370, 370, 378, 378, 390, 390, 408, 408, 421, 421, 434, 434, 461, 461, 535, 535, 609, 609, 633, 633, 693, 693], "q = (1/2, 0, 1/2)": [52, 65, 65, 67, 67, 76, 76, 80, 82, 84, 101, 102, 111, 115, 118, 123, 125, 133, 141, 142, 146, 154, 270, 278, 300, 312, 319, 325, 334, 344, 362, 365, 365, 379, 380, 382, 386, 390, 408, 412, 422, 432, 437, 439, 457, 463, 528, 532, 619, 624, 628, 632, 651, 674], "q = (1/2, 1/2, 0)": [59, 59, 63, 63, 69, 69, 77, 77, 84, 84, 104, 104, 109, 109, 128, 128, 135, 135, 143, 143, 146, 146, 271, 271, 308, 308, 326, 326, 333, 333, 355, 355, 375, 375, 381, 381, 391, 391, 409, 409, 423, 423, 438, 438, 462, 462, 521, 521, 623, 623, 636, 636, 663, 663]}, "dispersion_cm-1": {"(ζ, 0, 0)": {"ζ = 0": [0, 0, 0, 32, 53, 60, 67, 71, 71, 75, 79, 88, 92, 107, 111, 114, 128, 136, 147, 152, 157, 160, 280, 293, 297, 311, 313, 315, 316, 352, 356, 372, 376, 377, 378, 379, 397, 398, 408, 409, 417, 424, 430, 435, 459, 461, 536, 536, 607, 622, 631, 631, 659, 704], "ζ = 1/4*": [32, 44, 46, 52, 63, 64, 68, 74, 81, 85, 94, 95, 105, 108, 112, 118, 135, 138, 147, 148, 153, 156, 273, 286, 296, 312, 314, 320, 325, 347, 356, 369, 375, 376, 378, 379, 382, 391, 407, 413, 419, 431, 433, 436, 458, 464, 527, 534, 617, 622, 627, 633, 649, 703], "ζ = 1/2": [42, 62, 62, 67, 72, 74, 76, 76, 76, 96, 101, 103, 116, 117, 126, 127, 137, 140, 145, 145, 146, 149, 267, 280, 295, 314, 317, 322, 333, 342, 356, 365, 368, 373, 381, 381, 383, 385, 407, 413, 420, 432, 434, 438, 459, 466, 522, 526, 621, 623, 623, 638, 640, 702]}, "(0, ζ, 0)": {"ζ = 0": [0, 0, 0, 32, 53, 65, 67, 71, 74, 79, 88, 92, 95, 101, 107, 111, 114, 136, 136, 155, 157, 169, 280, 294, 297, 312, 313, 315, 322, 350, 370, 372, 375, 378, 379, 380, 393, 397, 405, 408, 417, 424, 434, 435, 459, 460, 508, 536, 607, 615, 631, 638, 659, 716], "ζ = 1/4*": [20, 27, 45, 48, 51, 60, 61, 66, 74, 81, 87, 98, 101, 102, 102, 112, 118, 132, 135, 155, 156, 162, 281, 288, 302, 311, 313, 315, 327, 349, 367, 373, 374, 376, 379, 383, 384, 396, 407, 408, 419, 423, 434, 435, 459, 460, 511, 531, 608, 614, 631, 633, 674, 711], "ζ = 1/2": [38, 38, 48, 48, 56, 56, 71, 71, 75, 75, 92, 92, 101, 101, 110, 110, 126, 126, 143, 143, 156, 156, 283, 283, 308, 308, 312, 312, 340, 340, 366, 366, 376, 376, 380, 380, 390, 390, 408, 408, 422, 422, 434, 434, 460, 460, 521, 521, 611, 611, 631, 631, 696, 696]}, "(0, 0, ζ)": {"ζ = 0": [0, 0, 0, 32, 53, 60, 67, 71, 74, 75, 79, 88, 92, 102, 107, 111, 114, 136, 139, 147, 157, 199, 280, 293, 297, 311, 312, 313, 315, 350, 356, 372, 375, 376, 378, 379, 394, 397, 408, 410, 418, 424, 430, 435, 459, 465, 536, 567, 607, 631, 631, 636, 659, 668], "ζ = 1/4*": [25, 30, 39, 47, 58, 65, 67, 75, 77, 81, 85, 88, 94, 104, 106, 114, 114, 136, 136, 145, 154, 184, 281, 293, 297, 309, 312, 316, 318, 344, 358, 372, 372, 375, 377, 381, 382, 396, 409, 409, 418, 424, 431, 435, 459, 465, 547, 565, 611, 632, 635, 636, 655, 666], "ζ = 1/2": [35, 53, 54, 55, 55, 60, 62, 71, 79, 87, 88, 91, 104, 108, 112, 121, 126, 138, 142, 143, 143, 153, 282, 292, 296, 308, 313, 317, 325, 329, 361, 369, 372, 372, 377, 378, 382, 395, 408, 408, 420, 424, 432, 434, 460, 465, 559, 561, 615, 634, 636, 643, 647, 664]}}, "density_of_states": {"bin_width_cm-1": 40, "percent_of_modes": [1, 15, 13, 12, 0, 0, 2, 8, 6, 13, 11, 4, 0, 3, 0, 7, 3, 1]}, "mean_frequency_cm-1": 296, "mean_frequency_by_element_cm-1": {"Ba": 96, "V": 395, "F": 311}, "debye_temperature_of_the_mean_frequency_K": 568, "widest_gap_cm-1": 68, "branch_groups": [{"branches": 22, "range_cm-1": [0, 199], "kinetic_energy_percent": {"F": 65, "Ba": 27}}, {"branches": 22, "range_cm-1": [267, 442], "kinetic_energy_percent": {"F": 92}}, {"branches": 2, "range_cm-1": [457, 469], "kinetic_energy_percent": {"F": 97}}, {"branches": 2, "range_cm-1": [508, 596], "kinetic_energy_percent": {"F": 62, "V": 38}}, {"branches": 6, "range_cm-1": [606, 716], "kinetic_energy_percent": {"F": 72, "V": 28}}], "zero_point_energy_meV_per_atom": 55.1, "vibrational_free_energy_meV_per_atom": {"50 K": 55, "100 K": 51, "200 K": 37, "298 K": 15, "600 K": -92, "1000 K": -289}, "vibrational_entropy_J_per_K_mol_atoms": {"50 K": 3.3, "100 K": 8.7, "200 K": 18.1, "298 K": 25.6, "600 K": 41.1, "1000 K": 53.4}, "isochoric_heat_capacity_J_per_K_mol_atoms": {"50 K": 5.7, "100 K": 10.3, "200 K": 16.9, "298 K": 20.3, "600 K": 23.6, "1000 K": 24.4}, "isochoric_specific_heat_at_298_K_J_per_g_K": 0.57, "mean_on_site_force_constant_N_per_m": {"Ba": 94, "V": 607, "F": 144}, "rms_displacement_along_one_axis_at_298_K_Å": {"Ba": 0.104, "V": 0.094, "F": 0.153}, "rms_displacement_along_one_axis_at_0_K_Å": {"Ba": 0.039, "V": 0.041, "F": 0.071}, "rms_displacement_by_axis_at_298_K_Å": {"Ba": {"a": 0.112, "b": 0.105, "c": 0.096}, "V": {"a": 0.094, "b": 0.094, "c": 0.094}, "F": {"a": 0.145, "b": 0.164, "c": 0.149}}}, "structure": {"cell": {"a": 4.858, "b": 7.386, "c": 6.846, "beta": 94.19}, "sites": [["Ba", "2e", 0.0366, 0.25, 0.3138], ["V", "2e", 0.4503, 0.25, 0.7842], ["F", "2e", 0.1606, 0.25, 0.9338], ["F", "2e", 0.5684, 0.25, 0.5229], ["F", "2e", 0.6094, 0.25, 0.0417], ["F", "4f", 0.1988, 0.082, 0.6503], ["F", "4f", 0.342, 0.5512, 0.2097]], "relaxed_in": "r²SCAN", "starting_structure": "a guess, made by putting other elements into a known structure and scaling its cell"}, "ground_state": {"method": "r²SCAN", "program": "dft", "energy_above_hull_meV_per_atom": 46, "magnetic_order": "none"}, "notes_on_the_results": {"notes": ["The zone's boundary is listed only where a wave doubles the cell. The softest mode there has 62% of its kinetic energy on Ba and 30% on F, and moves the atoms mostly along b."]}, "run_times": {"this_property": ["r²SCAN single point, 33 runs (18 atoms, 64 k-points): 15 to 27 s each on 4 vCPUs, summing to 10 min.", "r²SCAN single point, 104 runs (36 atoms, 32 k-points): 8 to 19 s each on 16 vCPUs, summing to 24 min.", "r²SCAN DFPT permittivity and Born charges with their ground state (18 atoms, 60 k-points, further k-points of its own for the field's response): 16 s on 16 vCPUs (AMD EPYC).", "phonopy, phonon spectrum and thermal properties from given force constants (18 atoms): 5 s on 4 vCPUs (AMD EPYC).", "phonopy, phonon density of states from given force constants (18 atoms): 3 s on 4 vCPUs (AMD EPYC).", "phonopy, phonon dispersion from given force constants (18 atoms): 2 s on 4 vCPUs (AMD EPYC).", "Together these used 7.1 vCPU-hours."]}}